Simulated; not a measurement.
{"series": "Adsorption of Ta(NMe2)5 on wurtzite ZnO(10-10)", "what_changes": "how the surface is ended", "about": "These values are gathered from the members' own records, and the series may have further members that aren't given here. A pair of members is compared in the methods that have both. The methods disagree on it if two put it in opposite orders, each by more than any stated margin, and it's otherwise too close to tell if one is within that margin. Signs are counted likewise. A percentage is null where the mean size is within the margin. Agreement between methods doesn't show that they're right.", "quantities": [{"quantity": "adsorption energy, in eV", "methods_and_checks": ["Plane-wave PAW DFT, with one adsorbate in a periodic slab's cell. A learned potential proposed the poses, r²SCAN+rVV10 relaxed the best, and the other functionals took its lowest structure, which they relaxed again on metals and left as it was elsewhere, so another form may be lower in them. Each value is for the lowest structure found in which the adsorbate stays whole, counted from the clean slab and the free adsorbate, and is negative for binding. A member that reacted in every start, or in effect in its lowest structure, is missing. Reactions weren't searched for and no barrier was calculated, so a member with no remark on a lower product may be only metastable too. Members can also differ in their cell, as each one's coverage shows, and unlike surfaces in their slab's thickness and in how fully they're ended."], "members": [{"member": "bare wurtzite ZnO(10-10)", "note": "0.5 per nm²; Ta bonded to the surface's O at 2.12 Å; its class is unchecked against measurements", "r²SCAN+rVV10": -2.52, "rev-vdW-DF2": -1.84, "RPBE-D3": -2.38, "HSE06-D3": -2.41, "ωB97M-V": -2.62}, {"member": "fluorinated wurtzite ZnO(10-10), with 11.9 F per nm²", "note": "0.5 per nm²; Ta bonded to the surface's F at 2.29 Å, with 1 Zn–O bond of the slab opened; counted from a metastable form of the clean slab; its class is unchecked against measurements; its own record has a doubt", "r²SCAN+rVV10": -2.24, "rev-vdW-DF2": -1.91, "RPBE-D3": -1.95, "HSE06-D3": -2.05}, {"member": "hydroxylated wurtzite ZnO(10-10), with 3.0 terminal OH, 3.0 bridging OH and 3.0 H₂O per nm²", "note": "0.7 per nm²; Ta bonded to the surface's O at 2.38 Å, hydrogen-bonded; the search also met a lower product of a reaction, at -2.12 eV in r²SCAN+rVV10; its class is unchecked against measurements; its own record has a doubt", "r²SCAN+rVV10": -1.1, "rev-vdW-DF2": -0.68, "RPBE-D3": -0.92, "HSE06-D3": -0.96}], "agreement": {"margin": 0.05, "all methods": {"on_each_member's_sign": {"agree": 3, "disagree": 0}, "on_each_pair's_order": {"agree": 2, "disagree": 1}}, "rev-vdW-DF2 against r²SCAN+rVV10": {"on_each_member's_sign": {"agree": 3, "disagree": 0}, "on_each_pair's_order": {"agree": 2, "disagree": 1}, "mean_difference": 0.477, "mean_absolute_difference_as_percent_of_the_mean_size": 24.4, "mean_absolute_difference_in_changes_between_members_as_percent_of_their_mean_size": 24.6}, "RPBE-D3 against r²SCAN+rVV10": {"on_each_member's_sign": {"agree": 3, "disagree": 0}, "on_each_pair's_order": {"agree": 3, "disagree": 0}, "mean_difference": 0.203, "mean_absolute_difference_as_percent_of_the_mean_size": 10.4, "mean_absolute_difference_in_changes_between_members_as_percent_of_their_mean_size": 10.6}, "HSE06-D3 against r²SCAN+rVV10": {"on_each_member's_sign": {"agree": 3, "disagree": 0}, "on_each_pair's_order": {"agree": 3, "disagree": 0}, "mean_difference": 0.147, "mean_absolute_difference_as_percent_of_the_mean_size": 7.5, "mean_absolute_difference_in_changes_between_members_as_percent_of_their_mean_size": 5.6}}}]}